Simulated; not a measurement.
{"material": "P-4m2 AlGaAs₂(100) [zincblende (110)] on P-3m1 HfS₂(0001)", "family": "junctions of semiconductors and insulators", "design": {"substrate": "HfS2", "film": "AlGaAs2", "fit": 1}, "method": "One abrupt interface between two stoichiometric slabs in vacuum, at 0 K, with the film strained to the substrate. Indices are on the axes of each space group's standard setting. Each crystal was relaxed beforehand in r²SCAN+rVV10 in VASP. The learned potential PET-MAD ranked its faces and endings, and with D3 chose the arrangement, and but for magnetic metals and some other magnets set the film's thinning and inner displacements and each slab's far face, which DFT holds as they are. r²SCAN+rVV10 in our DFT code (PAW, 480 eV, dipole correction) relaxed up to 6 Å on each side of the interface, and the same atoms of each slab alone, for up to three pairs of endings. The values are those of the pair with the highest work of separation less the cost of its two cuts, which is the potential's less what the bare slabs gain in DFT. Band edges are those of the unstrained bulk crystals in HSE06, plus any spin–orbit shift from r²SCAN in VASP, lined up by the atoms' potentials in each slab's middle, and followed to the interface along any field there.", "check_against_measurements": {"summary": "The valence offsets were compared with published measurements on 103 pairs, whatever face was measured, and the conduction offsets on 40, many of them derived from measured gaps. They were 0.91 and 0.93 eV off (root mean square). Half of the valence offsets were within 0.38 eV, but 19 missed by over 1 eV, and the worst by 3.9 eV. Sorted afterwards, those with a face that is said to be made neutral by a partly filled plane, or with a warning of a field, did no better than predicting no change, and those with a gap of over 6 eV were about 1.2 eV off. The work and the dipole are unchecked. About a fifth of the library was added after this comparison: most of its magnets, ordered alloys and semimetals, every crystal of over 24 atoms, and those with Pr, Nd or a noble gas.", "properties": {"valence offset": {"bar": "missed, with a mean error in a change of 0.92 eV, against a bar of 0.35 and 1.76 for predicting no change", "least_change_taken_as_resolved": "0.95 eV"}, "conduction offset": {"bar": "missed, with a mean error in a change of 0.70 eV, against a bar of 0.35 and 1.42 for predicting no change", "least_change_taken_as_resolved": "0.95 eV"}}}, "warnings": ["Under this face, AlGaAs₂'s ordered cell has planes with unlike shares of Ga and Al, where a random alloy's are alike. So its bare levels and the values belong to this ordering and ending, and needn't be the alloy's.", "AlGaAs₂ is a small ordered cell, which stands for a crystal whose mixed atoms are usually disordered. Its gap and band edges may differ from a random one's by a few tenths of an eV.", "Nothing tests how far the two crystals would react in time, or whether this interface could be grown. Other faces, endings or oxygen contents can give very different values."], "substrate": {"formula": "HfS2", "space_group": "P-3m1", "lattice_lengths_A": [3.63, 3.63, 5.885], "face": "(0001)", "cells_in_the_ending": 1, "outer_planes_before_relaxing": "S, Hf at 1.4 Å, S at 2.9 Å", "on_the_relaxed_bare_face": "each element's outermost atom lies at a depth of 0.0 Å for S and 1.4 Å for Hf", "hse06_gap_eV": 1.85, "r2scan_rvv10_gap_without_spin_orbit_coupling_eV": 1.33, "spin_orbit_coupling_included": true, "bare_ionisation_energy_eV": 6.81, "bare_electron_affinity_eV": 4.96}, "film": {"formula": "AlGaAs2", "space_group": "P-4m2", "lattice_lengths_A": [3.996, 3.996, 5.672], "face": "(100)", "cells_in_the_ending": 1, "outer_planes_before_relaxing": "AlAs, GaAs at 2.0 Å", "on_the_relaxed_bare_face": "each element's outermost atom lies at a depth of 0.0 Å for As, 0.7 Å for Al and 2.1 Å for Ga", "note": "The lattice lengths are the unstrained crystal's, and the bare levels the strained film's.", "hse06_gap_eV": 1.75, "r2scan_rvv10_gap_without_spin_orbit_coupling_eV": 1.46, "spin_orbit_coupling_included": true, "bare_ionisation_energy_eV": 5.43, "bare_electron_affinity_eV": 3.68}, "fit": "5 cells of AlGaAs₂(100) on 10 of HfS₂(0001), with [021] along [5-4-10], in 114.1 Å² and 240 atoms; the film is strained by +4.9% and −4.0% in the plane and −0.9% along its normal", "values": {"valence_offset_eV": 1.18, "conduction_offset_eV": 1.09, "work_of_separation_J_per_m2": 0.22, "shortest_distance_across_A": 3.26, "interface_dipole_eV": -0.19, "alignment": "staggered (type II), with the lower conduction edge in HfS₂ and the higher valence edge in AlGaAs₂"}, "standard_errors": {"valence_offset_eV": 0.03, "conduction_offset_eV": 0.03, "interface_dipole_eV": 0.02, "shortest_distance_across_A": 0.07}, "definitions": {"valence_offset_eV": "The film's valence edge less the substrate's.", "conduction_offset_eV": "The film's conduction edge less the substrate's.", "work_of_separation_J_per_m2": "The energy to part the interface into two relaxed slabs, with the film still strained.", "shortest_distance_across_A": "The shortest distance between an atom of the substrate and one of the film.", "interface_dipole_eV": "How far joining raises the film's levels against the substrate's, from where a common vacuum level puts them.", "standard_errors": "Rough allowances for tied endings, a field in a slab, charge in r²SCAN's bands or a semimetal's gap on the k-mesh. They aren't statistical, and leave out the method's own error."}, "search": ["the learned potential PET-MAD, with D3's dispersion, relaxed 32 placings of 2 pairs of endings, and has a work of separation of 0.23 J/m² for this one", "HfS₂ ends, before relaxing and in one cell of its face, in S, Hf at 1.4 Å, S at 2.9 Å", "AlGaAs₂ ends, before relaxing and in one cell of its face, in AlAs, GaAs at 2.0 Å", "AlGaAs₂'s indices are on its ordered cell's axes, and its (100) is the (110) face of its parent zincblende"], "other_endings": ["in the same DFT with AlGaAs₂ ending in GaAs, AlAs at 2.0 Å, which ranks 0.01 J/m² behind: valence offset +1.12 eV, conduction offset +1.02 eV, dipole −0.15 eV and work of separation 0.21 J/m², with a bare ionisation energy of 5.54 eV for AlGaAs₂ and As–S nearest across (its joined cell's furthest atom, of Ga, moved 0.64 Å)", "another pair of endings ties with the first, in this ranking or in the potential's alone, so its values could have come first"], "bonding": "shortest distance across 3.26 Å (As–S, the film's atom first); contacts within 1.17 times their covalent radii and 0.7 Å of both atoms' shortest: none", "structure": {"cell_A": [[-1.815, 9.431, 0.0], [-10.889, -6.287, 0.0], [0.0, 0.0, 60.48]], "symbols": "S Hf S S Hf S S Hf S S Hf S S Hf S S Hf S S Hf S S Hf S S Hf S S Hf S S Hf S S Hf S S Hf S S Hf S S Hf S S Hf S S Hf S S Hf S S Hf S S Hf S S Hf S S Hf S S Hf S S Hf S S Hf S S Hf S S Hf S S Hf S S Hf S S Hf S S Hf S S Hf S S Hf S S Hf S S Hf S S Hf S S Hf S S Hf S S Hf S S Hf S Ga As Al As Ga As Al As Ga As Al As Ga As Al As Ga As Al As Ga As Al As Ga As Al As Ga As Al As Ga As Al As Ga As Al As Ga As Al As Ga As Al As Ga As Al As Ga As Al As Ga As Al As Ga As Al As Ga As Al As Ga As Al As Ga As Al As Ga As Al As Ga As Al As Ga As Al As Ga As Al As Ga As Al As Ga As Al As Ga As Al As Ga As Al As Ga As Al As Ga As Al As Ga As Al As", "substrate_atoms": 120, "positions_from_the_learned_potential_A": [[-7.26, -2.1, 7.34], [-9.08, -3.16, 8.78], [-9.08, -1.06, 10.21], [-7.26, -2.1, 13.22], [-9.07, -3.14, 14.66], [-9.07, -1.05, 16.09], [-7.26, -2.1, 19.11], [-9.07, -3.14, 20.54], [-9.07, -1.05, 21.98], [-7.26, -2.11, 24.95], [-9.04, -3.14, 26.44], [-9.01, -1.03, 27.88], [-9.08, 1.04, 7.34], [-10.89, -0.01, 8.78], [-10.89, 2.09, 10.21], [-9.07, 1.05, 13.22], [-10.89, -0.0, 14.66], [-10.89, 2.1, 16.09], [-9.07, 1.05, 19.11], [-10.89, -0.0, 20.54], [-10.89, 2.1, 21.98], [-9.08, 1.05, 24.97], [-10.86, -0.0, 26.46], [-10.84, 2.11, 27.9], [-5.45, 7.33, 7.34], [-7.27, 6.27, 8.78], [-5.45, -1.06, 10.21], [-3.63, -2.1, 13.22], [-7.26, 6.29, 14.66], [-5.44, -1.05, 16.09], [-3.63, -2.1, 19.11], [-7.26, 6.29, 20.54], [-5.44, -1.05, 21.98], [-5.4, 7.34, 24.96], [-7.24, 6.29, 26.36], [-5.43, -1.05, 27.79], [-5.45, 1.04, 7.34], [-7.27, -0.01, 8.78], [-7.26, 2.09, 10.21], [-5.44, 1.05, 13.22], [-7.26, -0.0, 14.66], [-7.26, 2.1, 16.09], [-5.44, 1.05, 19.11], [-7.26, -0.0, 20.54], [-7.26, 2.1, 21.98], [-5.4, 1.05, 24.95], [-7.23, 0.01, 26.35], [-7.22, 2.09, 27.78], [-7.26, 4.18, 7.34], [-9.08, 3.13, 8.78], [-9.08, 5.23, 10.21], [-7.26, 4.19, 13.22], [-9.07, 3.14, 14.66], [-9.07, 5.24, 16.09], [-7.26, 4.19, 19.11], [-9.07, 3.14, 20.54], [-9.07, 5.24, 21.98], [-7.23, 4.19, 24.95], [-9.04, 3.15, 26.39], [-9.01, 5.24, 27.84], [-1.82, 1.04, 7.34], [-3.64, -0.01, 8.78], [-3.63, 2.09, 10.21], [-1.81, 1.05, 13.22], [-3.63, -0.0, 14.66], [-3.63, 2.1, 16.09], [-1.81, 1.05, 19.11], [-3.63, -0.0, 20.54], [-3.63, 2.1, 21.98], [-1.77, 1.06, 24.99], [-3.6, 0.0, 26.39], [-3.61, 2.1, 27.86], [-3.63, 4.18, 7.34], [-5.45, 3.13, 8.78], [-5.45, 5.23, 10.21], [-3.63, 4.19, 13.22], [-5.44, 3.14, 14.66], [-5.44, 5.24, 16.09], [-3.63, 4.19, 19.11], [-5.44, 3.14, 20.54], [-5.44, 5.24, 21.98], [-3.59, 4.2, 24.97], [-5.41, 3.14, 26.38], [-5.43, 5.24, 27.84], [-10.89, 4.18, 7.34], [-1.82, 9.42, 8.78], [-10.89, -4.2, 10.21], [-9.07, -5.24, 13.22], [0.0, 0.0, 14.66], [-10.89, -4.19, 16.09], [-9.07, -5.24, 19.11], [0.0, 0.0, 20.54], [-10.89, -4.19, 21.98], [-10.88, 4.2, 25.0], [-12.68, 3.14, 26.45], [-10.87, -4.18, 27.88], [-10.89, -2.1, 7.34], [-1.82, 3.13, 8.78], [-1.82, 5.23, 10.21], [-10.89, -2.1, 13.22], [-1.81, 3.14, 14.66], [-1.81, 5.24, 16.09], [-10.89, -2.1, 19.11], [-1.81, 3.14, 20.54], [-1.81, 5.24, 21.98], [-10.85, -2.09, 25.01], [-1.79, 3.15, 26.42], [-1.81, 5.25, 27.85], [-1.82, 7.33, 7.34], [-3.64, 6.27, 8.78], [-3.63, 8.38, 10.21], [-1.81, 7.33, 13.22], [-3.63, 6.29, 14.66], [-3.63, 8.38, 16.09], [-1.81, 7.33, 19.11], [-3.63, 6.29, 20.54], [-3.63, 8.38, 21.98], [-1.77, 7.35, 25.01], [-3.6, 6.3, 26.4], [-1.8, -1.04, 27.86], [-7.66, -3.54, 52.43], [-11.21, 1.15, 53.14], [-10.31, 2.1, 51.05], [-8.95, -4.94, 50.94], [-7.94, -3.84, 48.95], [-11.29, 1.07, 49.0], [-10.31, 2.12, 47.0], [-8.95, -4.93, 47.0], [-7.96, -3.84, 45.02], [-11.31, 1.06, 45.02], [-10.31, 2.12, 43.04], [-8.95, -4.93, 43.04], [-7.96, -3.84, 41.06], [-11.31, 1.06, 41.06], [-10.31, 2.12, 39.08], [-8.95, -4.93, 39.08], [-7.96, -3.84, 37.1], [-11.31, 1.06, 37.1], [-10.31, 2.13, 35.12], [-8.94, -4.91, 35.12], [-7.97, -3.86, 33.06], [-11.33, 1.05, 33.14], [-10.08, 2.44, 31.58], [-8.86, -4.78, 30.96], [-2.58, 7.78, 52.43], [-4.31, 3.04, 53.14], [-3.42, 3.99, 51.05], [-3.87, 6.38, 50.94], [-2.86, 7.47, 48.95], [-4.39, 2.95, 49.0], [-3.41, 4.0, 47.0], [-3.87, 6.38, 47.0], [-2.88, 7.47, 45.02], [-4.42, 2.95, 45.02], [-3.41, 4.0, 43.04], [-3.87, 6.38, 43.04], [-2.88, 7.47, 41.06], [-4.42, 2.95, 41.06], [-3.41, 4.0, 39.08], [-3.87, 6.38, 39.08], [-2.88, 7.47, 37.1], [-4.42, 2.95, 37.1], [-3.41, 4.02, 35.13], [-3.86, 6.41, 35.12], [-2.9, 7.45, 33.06], [-4.43, 2.93, 33.15], [-3.15, 4.31, 31.61], [-3.77, 6.52, 30.96], [-6.57, 3.37, 52.43], [-8.31, -1.36, 53.14], [-7.41, -0.41, 51.05], [-7.86, 1.98, 50.94], [-6.85, 3.07, 48.95], [-8.38, -1.45, 49.0], [-7.4, -0.4, 47.0], [-7.86, 1.98, 47.0], [-6.87, 3.07, 45.02], [-8.41, -1.45, 45.02], [-7.4, -0.4, 43.04], [-7.86, 1.98, 43.04], [-6.87, 3.07, 41.06], [-8.41, -1.45, 41.06], [-7.4, -0.4, 39.08], [-7.86, 1.98, 39.08], [-6.87, 3.07, 37.1], [-8.41, -1.45, 37.1], [-7.41, -0.38, 35.13], [-7.86, 2.01, 35.13], [-6.89, 3.06, 33.09], [-8.41, -1.46, 33.14], [-7.14, -0.07, 31.61], [-7.78, 2.14, 30.99], [-10.57, -1.03, 52.43], [-1.41, 0.53, 53.14], [-0.51, 1.48, 51.05], [-0.97, 3.86, 50.94], [-10.84, -1.33, 48.95], [-1.48, 0.44, 49.0], [-0.51, 1.49, 47.0], [-0.96, 3.87, 47.0], [-10.86, -1.33, 45.02], [-1.51, 0.43, 45.02], [-0.51, 1.49, 43.04], [-0.96, 3.87, 43.04], [-10.86, -1.33, 41.06], [-1.51, 0.43, 41.06], [-0.51, 1.49, 39.08], [-0.96, 3.87, 39.08], [-10.86, -1.33, 37.1], [-1.51, 0.43, 37.1], [-0.51, 1.5, 35.13], [-0.95, 3.89, 35.12], [-10.88, -1.34, 33.07], [-1.52, 0.42, 33.15], [-11.14, -4.48, 31.6], [-0.86, 4.02, 30.96], [-3.67, 0.86, 52.43], [-7.22, 5.56, 53.14], [-6.32, 6.51, 51.05], [-4.96, -0.54, 50.94], [-3.95, 0.56, 48.95], [-7.29, 5.47, 49.0], [-6.31, 6.52, 47.0], [-4.95, -0.53, 47.0], [-3.97, 0.56, 45.02], [-7.32, 5.46, 45.02], [-6.31, 6.52, 43.04], [-4.95, -0.53, 43.04], [-3.97, 0.56, 41.06], [-7.32, 5.46, 41.06], [-6.31, 6.52, 39.08], [-4.95, -0.53, 39.08], [-3.97, 0.56, 37.1], [-7.32, 5.46, 37.1], [-6.32, 6.53, 35.13], [-4.95, -0.51, 35.13], [-3.98, 0.54, 33.09], [-7.33, 5.46, 33.14], [-6.05, 6.84, 31.6], [-4.85, -0.36, 30.97]], "relaxed_positions_A": [[-7.26, -2.1, 7.34], [-9.08, -3.16, 8.78], [-9.08, -1.06, 10.21], [-7.26, -2.1, 13.22], [-9.07, -3.14, 14.66], [-9.07, -1.05, 16.09], [-7.26, -2.1, 19.11], [-9.07, -3.14, 20.54], [-9.07, -1.05, 21.98], [-7.26, -2.11, 24.95], [-9.04, -3.14, 26.44], [-9.02, -1.04, 27.87], [-9.08, 1.04, 7.34], [-10.89, -0.01, 8.78], [-10.89, 2.09, 10.21], [-9.07, 1.05, 13.22], [-10.89, 0.0, 14.66], [-10.89, 2.1, 16.09], [-9.07, 1.05, 19.11], [-10.89, 0.0, 20.54], [-10.89, 2.1, 21.98], [-9.08, 1.04, 24.96], [-10.86, -0.0, 26.44], [-10.85, 2.11, 27.89], [-5.45, 7.33, 7.34], [-7.27, 6.27, 8.78], [-5.45, -1.06, 10.21], [-3.63, -2.1, 13.22], [-7.26, 6.29, 14.66], [-5.44, -1.05, 16.09], [-3.63, -2.1, 19.11], [-7.26, 6.29, 20.54], [-5.44, -1.05, 21.98], [-5.4, 7.34, 24.95], [-7.24, 6.29, 26.37], [-5.43, -1.05, 27.79], [-5.45, 1.04, 7.34], [-7.27, -0.01, 8.78], [-7.26, 2.09, 10.21], [-5.44, 1.05, 13.22], [-7.26, 0.0, 14.66], [-7.26, 2.1, 16.09], [-5.44, 1.05, 19.11], [-7.26, 0.0, 20.54], [-7.26, 2.1, 21.98], [-5.4, 1.05, 24.94], [-7.23, 0.01, 26.36], [-7.22, 2.09, 27.79], [-7.26, 4.18, 7.34], [-9.08, 3.13, 8.78], [-9.08, 5.23, 10.21], [-7.26, 4.19, 13.22], [-9.07, 3.14, 14.66], [-9.07, 5.24, 16.09], [-7.26, 4.19, 19.11], [-9.07, 3.14, 20.54], [-9.07, 5.24, 21.98], [-7.23, 4.19, 24.94], [-9.04, 3.15, 26.39], [-9.03, 5.24, 27.84], [-1.82, 1.04, 7.34], [-3.64, -0.01, 8.78], [-3.63, 2.09, 10.21], [-1.81, 1.05, 13.22], [-3.63, 0.0, 14.66], [-3.63, 2.1, 16.09], [-1.81, 1.05, 19.11], [-3.63, 0.0, 20.54], [-3.63, 2.1, 21.98], [-1.78, 1.06, 24.98], [-3.6, 0.0, 26.39], [-3.61, 2.1, 27.85], [-3.63, 4.18, 7.34], [-5.45, 3.13, 8.78], [-5.45, 5.23, 10.21], [-3.63, 4.19, 13.22], [-5.44, 3.14, 14.66], [-5.44, 5.24, 16.09], [-3.63, 4.19, 19.11], [-5.44, 3.14, 20.54], [-5.44, 5.24, 21.98], [-3.6, 4.2, 24.97], [-5.42, 3.14, 26.38], [-5.43, 5.24, 27.84], [-10.89, 4.18, 7.34], [-1.82, 9.42, 8.78], [-10.89, -4.2, 10.21], [-9.07, -5.24, 13.22], [0.0, 0.0, 14.66], [-10.89, -4.19, 16.09], [-9.07, -5.24, 19.11], [0.0, 0.0, 20.54], [-10.89, -4.19, 21.98], [-10.88, 4.2, 24.99], [-12.68, 3.15, 26.44], [-10.87, -4.18, 27.87], [-10.89, -2.1, 7.34], [-1.82, 3.13, 8.78], [-1.82, 5.23, 10.21], [-10.89, -2.1, 13.22], [-1.81, 3.14, 14.66], [-1.81, 5.24, 16.09], [-10.89, -2.1, 19.11], [-1.81, 3.14, 20.54], [-1.81, 5.24, 21.98], [-10.86, -2.09, 25.0], [-1.79, 3.15, 26.42], [-1.8, 5.25, 27.85], [-1.82, 7.33, 7.34], [-3.64, 6.27, 8.78], [-3.63, 8.38, 10.21], [-1.81, 7.33, 13.22], [-3.63, 6.29, 14.66], [-3.63, 8.38, 16.09], [-1.81, 7.33, 19.11], [-3.63, 6.29, 20.54], [-3.63, 8.38, 21.98], [-1.78, 7.35, 25.0], [-3.6, 6.29, 26.41], [-1.8, -1.04, 27.85], [-7.66, -3.54, 52.44], [-11.21, 1.15, 53.15], [-10.31, 2.1, 51.06], [-8.95, -4.94, 50.95], [-7.94, -3.84, 48.96], [-11.28, 1.07, 49.01], [-10.31, 2.12, 47.01], [-8.95, -4.93, 47.01], [-7.96, -3.84, 45.03], [-11.31, 1.06, 45.03], [-10.31, 2.12, 43.05], [-8.95, -4.93, 43.05], [-7.96, -3.84, 41.07], [-11.31, 1.06, 41.07], [-10.31, 2.12, 39.09], [-8.95, -4.93, 39.09], [-7.96, -3.84, 37.11], [-11.31, 1.06, 37.11], [-10.31, 2.13, 35.14], [-8.94, -4.9, 35.11], [-7.97, -3.86, 33.07], [-11.33, 1.04, 33.15], [-10.07, 2.43, 31.61], [-8.86, -4.79, 30.97], [-2.58, 7.78, 52.44], [-4.31, 3.04, 53.15], [-3.42, 3.99, 51.06], [-3.87, 6.38, 50.95], [-2.86, 7.47, 48.96], [-4.39, 2.95, 49.01], [-3.41, 4.0, 47.01], [-3.87, 6.38, 47.01], [-2.88, 7.47, 45.03], [-4.42, 2.95, 45.03], [-3.41, 4.0, 43.05], [-3.87, 6.38, 43.05], [-2.88, 7.47, 41.07], [-4.42, 2.95, 41.07], [-3.41, 4.0, 39.09], [-3.87, 6.38, 39.09], [-2.88, 7.47, 37.11], [-4.42, 2.95, 37.11], [-3.41, 4.02, 35.14], [-3.86, 6.41, 35.12], [-2.89, 7.45, 33.07], [-4.43, 2.93, 33.15], [-3.15, 4.31, 31.63], [-3.77, 6.52, 30.96], [-6.57, 3.37, 52.44], [-8.31, -1.36, 53.15], [-7.41, -0.41, 51.06], [-7.86, 1.97, 50.95], [-6.85, 3.07, 48.96], [-8.38, -1.45, 49.01], [-7.4, -0.4, 47.01], [-7.86, 1.98, 47.01], [-6.87, 3.07, 45.03], [-8.41, -1.45, 45.03], [-7.4, -0.4, 43.05], [-7.86, 1.98, 43.05], [-6.87, 3.07, 41.07], [-8.41, -1.45, 41.07], [-7.4, -0.4, 39.09], [-7.86, 1.98, 39.09], [-6.87, 3.07, 37.11], [-8.41, -1.45, 37.11], [-7.41, -0.39, 35.14], [-7.85, 2.01, 35.12], [-6.88, 3.06, 33.1], [-8.42, -1.47, 33.15], [-7.14, -0.08, 31.63], [-7.78, 2.13, 31.0], [-10.57, -1.03, 52.44], [-1.41, 0.53, 53.15], [-0.51, 1.48, 51.06], [-0.97, 3.86, 50.95], [-10.84, -1.33, 48.96], [-1.48, 0.44, 49.01], [-0.51, 1.49, 47.01], [-0.96, 3.87, 47.01], [-10.86, -1.33, 45.03], [-1.51, 0.43, 45.03], [-0.51, 1.49, 43.05], [-0.96, 3.87, 43.05], [-10.86, -1.33, 41.07], [-1.51, 0.43, 41.07], [-0.51, 1.49, 39.09], [-0.96, 3.87, 39.09], [-10.86, -1.33, 37.11], [-1.51, 0.43, 37.11], [-0.51, 1.5, 35.14], [-0.95, 3.9, 35.12], [-10.87, -1.35, 33.08], [-1.53, 0.41, 33.15], [-11.14, -4.48, 31.63], [-0.86, 4.01, 30.98], [-3.67, 0.86, 52.44], [-7.22, 5.55, 53.15], [-6.32, 6.51, 51.06], [-4.96, -0.54, 50.95], [-3.95, 0.56, 48.96], [-7.29, 5.47, 49.01], [-6.31, 6.52, 47.01], [-4.95, -0.53, 47.01], [-3.97, 0.56, 45.03], [-7.32, 5.46, 45.03], [-6.31, 6.52, 43.05], [-4.95, -0.53, 43.05], [-3.97, 0.56, 41.07], [-7.32, 5.46, 41.07], [-6.31, 6.52, 39.09], [-4.95, -0.53, 39.09], [-3.97, 0.56, 37.11], [-7.32, 5.46, 37.11], [-6.32, 6.53, 35.14], [-4.95, -0.5, 35.13], [-3.98, 0.54, 33.1], [-7.33, 5.45, 33.14], [-6.05, 6.84, 31.62], [-4.85, -0.37, 30.98]], "largest_force_eV_per_A": 0.02}, "run_times": ["structure search with the learned potential PET-MAD and D3 (240 atoms): 473 s on 16 vCPUs (AMD EPYC).", "r²SCAN+rVV10 potentials and edges of a bulk crystal in our DFT code, 2 runs (3 to 4 atoms): 5 to 7 s each on 16 vCPUs (AMD EPYC, Intel Xeon).", "HSE06 band edges of a bulk crystal in our DFT code, 2 runs (3 to 4 atoms): 8 to 9 s each on 16 vCPUs (AMD EPYC).", "r²SCAN+rVV10 relaxation of a slab in our DFT code, 5 runs (120 to 240 atoms): 42 to 839 s each on 16 vCPUs (AMD EPYC).", "r²SCAN+rVV10 single point of a slab in our DFT code, 2 runs (240 atoms): 370 to 576 s each on 60 vCPUs (Intel Xeon).", "r²SCAN+rVV10 single point of a slab in our DFT code, 3 runs (120 atoms): 57 to 166 s each on 16 vCPUs (AMD EPYC)."]}